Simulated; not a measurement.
{"property": "migration barrier, by several methods", "host": "GaP", "host_structure": "zinc-blende", "defect": "interstitial Ca", "charge": 2, "unpaired_electrons": 0, "definition": "The highest point of the lowest path that was found on which the guest can travel without end in at least one direction, counted from the defect's lowest form (a form is a relaxed local minimum), at a fixed charge and spin. As for diffusion in equilibrium, the path needn't pass through that form, though a guest that starts there has to get out of it first. The guest may take a host atom's site while that atom stays beside it (within 3.3 Å for the lowest form, unless the path has a lower one, and about 4.7 Å on the way, or 0.3 Å more in the larger cell). It leaves out the energy to form the defect, and any trapping at others. That path is r²SCAN's, for travel in all three dimensions. Only this charge was tried. It needn't be the stable one at a given Fermi level.", "in_every_method": "The structures are r²SCAN's, in fixed supercells on the host's r²SCAN lattice, and the other methods' values are at those. A method shares the doubts of those that it builds on. There is no zero-point, thermal or spin–orbit term, and the two functionals have no added dispersion term. The values are for supercells with no spin polarisation, and a state with opposite moments on two parts of the defect can be lower. A charged cell has a uniform background, and no correction, which would nearly cancel in a barrier.", "check_against_measurements": "The measured barriers were of guests and vacancies, mostly in silicon, all under 2.1 eV, and none of a halogen. RPA+ and CCSD(T) came no nearer than r²SCAN. The search can miss a lower form or path, which no later method would mend, and a measured barrier can include trapping or be along a harder direction.", "methods": [{"method": "r²SCAN", "program": "dft", "how": "Plane-wave PAW DFT, on the host's r²SCAN lattice, with the supercell fixed and all atoms free. Forms were relaxed from many starts and joined by climbing-image elastic bands, in r²SCAN at 420 eV, in 64 sites with 2×2×2 k-points. The search then went on from its low forms and hops in 216 sites with one mean-value k-point. In all it took 42 relaxations and 10 bands in r²SCAN. r²SCAN's barrier is from single points on the deciding structures, at 520 eV with 2×2×2 k-points. Those runs were made earlier, and aren't among the times below.", "known_error": "It missed 20 measured barriers in covalent semiconductors by 0.11 eV on average (at worst 0.75 too low).", "barrier_eV": 1.56}, {"method": "HSE06", "program": "dft", "how": "r²SCAN's value, plus the change from r²SCAN to HSE06 in self-consistent single points, in 64 sites at 520 eV with 2×2×2 k-points.", "known_error": "It missed 20 measured barriers in covalent semiconductors by 0.14 eV on average (at worst 0.76 too low).", "barrier_eV": 1.6}, {"method": "RPA+ on r²SCAN's orbitals", "program": "dft", "how": "r²SCAN's value, plus the change from r²SCAN to exact exchange with random-phase correlation and a local short-range correction, evaluated once on r²SCAN's orbitals. That is for the whole cell of 64 sites at 500 eV, without the cores' correlation, at the one k-point (½, ½, 0).", "known_error": "It missed 19 measured barriers in covalent semiconductors by 0.11 eV on average (at worst 0.78 too low). Another k-point moved its change by up to 0.24 eV in a test with a small gap, and by 0.03 or less in four others.", "barrier_eV": 1.63, "each_run_with_its_scf": ["15.3 minutes on 32 vCPUs, with 18 GiB", "17.1 minutes on 32 vCPUs, with 18 GiB"]}, {"method": "RPA+ on HSE06's orbitals", "program": "dft", "how": "HSE06's value, plus the change from HSE06 to exact exchange with random-phase correlation and a local short-range correction, evaluated once on HSE06's orbitals. That is for the whole cell of 64 sites at 500 eV, without the cores' correlation, at the one k-point (½, ½, 0).", "known_error": "It missed 20 measured barriers in covalent semiconductors by 0.11 eV on average (at worst 0.77 too low). Other k-points moved its change by up to 0.05 eV in five hops in Si and Ge.", "barrier_eV": 1.62, "each_run_with_its_scf": ["21.2 minutes on 32 vCPUs, with 23 GiB", "20.4 minutes on 32 vCPUs, with 23 GiB"]}, {"method": "CCSD(T) embedded in RPA+", "program": "dft", "how": "The value in RPA+ on HSE06's orbitals, plus the change when coupled cluster with singles, doubles and perturbative triples replaces it for a region around the defect, in the same cell and at the same k-point. It keeps about 8 to 11 virtual natural orbitals for each occupied one, with an MP2 correction for more. The rest of the crystal stays in RPA+.", "known_error": "It missed 20 measured barriers in covalent semiconductors by 0.11 eV on average (at worst 0.73 too low). A larger region or more virtual orbitals moved it by up to 0.03 eV in five simple closed-shell hops.", "why_null": "It wasn't run, since a region of whole shells, with all the nearest neighbours of the atoms that change, would have over about 48 occupied orbitals, the limit that was set for these machines' memory.", "barrier_eV": null}], "structures": {"about": "r²SCAN's places in the smaller cell, in Å, of the atoms near the change, at the minimum and then at the saddle, where like atoms are paired by nearness. The saddle needn't lie beside the minimum, so the arrows needn't show a single hop, and an atom's periodic image may be nearer to the guest than the place that is shown.", "unit_cell_ang": [[5.451, 0.0, 0.0], [0.0, 5.451, 0.0], [0.0, 0.0, 5.451]], "supercell_ang": [[0.0, 0.0, 10.902], [10.902, 0.0, 0.0], [0.0, 10.902, 0.0]], "atoms": ["Ca 0.00 0.00 0.00 → -0.71 -0.71 0.71", "P 0.00 0.00 2.77 → 0.12 0.12 2.92", "P -2.77 0.00 0.00 → -2.93 0.12 -0.12", "P 0.00 -2.77 0.00 → 0.12 -2.92 -0.12", "Ga 1.53 -1.53 1.53 → 1.70 -1.49 1.49", "Ga -1.53 -1.53 -1.53 → -1.49 -1.49 -1.71", "Ga 1.53 1.54 -1.53 → 1.33 1.34 -1.34", "Ga -1.53 1.53 1.53 → -1.49 1.71 1.49", "P 2.77 0.00 0.00 → 2.74 -0.01 0.01", "P 0.00 0.00 -2.77 → -0.01 -0.01 -2.75", "P 0.00 2.78 0.00 → -0.01 2.75 0.01"]}, "run_times": ["r²SCAN single point, in the DFT code, 2 runs (65 atoms): 20 to 21 s each on 16 vCPUs (AMD EPYC).", "HSE06 single point, in the DFT code, 2 runs (65 atoms): 131 to 132 s each on 16 vCPUs (AMD EPYC).", "RPA+ single point on r²SCAN's orbitals, in the DFT code, 2 runs (65 atoms): 920 to 1,024 s each on 32 vCPUs (AMD EPYC).", "RPA+ single point on HSE06's orbitals, in the DFT code, 2 runs (65 atoms): 1,227 to 1,272 s each on 32 vCPUs (AMD EPYC)."]}